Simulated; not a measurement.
{"formula": "Zr4SiSb7", "space_group": "Pm", "property": "plasma frequency and Fermi velocity", "method": {"name": "r²SCAN", "program": "The DFT code and BoltzTraP2 26.3.1", "known_error": "In our tests on 28 metals, its plasma frequencies missed the measured ones by 13% in the median and were mostly too high, most of all in the magnets Fe and FeSn, at 1.7 and 2.6 times the measured."}, "notes": ["BoltzTraP2 interpolated the bands from 1472 irreducible k-points. The sums over the Fermi surface are at 300 K, without spin–orbit coupling. The plasma frequency is Drude's, unscreened. All electrons are taken to have one mean free path λ, which isn't calculated. Correlations that make electrons heavier are left out."], "structure": {"cell": {"a": 7.312, "b": 3.961, "c": 9.653, "beta": 90.64}, "sites": [["Zr", "1a", 0, 0, 0], ["Zr", "1a", 0.4893, 0, 0.1702], ["Zr", "1b", 0.016, 0.5, 0.5065], ["Zr", "1b", 0.5163, 0.5, 0.6833], ["Si", "1a", 0.389, 0, 0.8851], ["Sb", "1a", 0.3249, 0, 0.4914], ["Sb", "1a", 0.8313, 0, 0.6983], ["Sb", "1a", 0.8845, 0, 0.2937], ["Sb", "1b", 0.1502, 0.5, 0.8039], ["Sb", "1b", 0.183, 0.5, 0.191], ["Sb", "1b", 0.6208, 0.5, 0.3853], ["Sb", "1b", 0.6692, 0.5, 0.9793]], "relaxed_in": "r²SCAN", "starting_structure": "a guess, made by putting other elements into another crystal's structure, and relaxing or resizing it with learned potentials"}, "values": {"plasma_frequency_eV": 2.48, "rms_fermi_velocity_1e5_m_per_s": 4.61, "resistivity_times_mean_free_path_1e-16_ohm_m2": 39.2, "lowest_plasma_frequency_eV": 1.02, "highest_plasma_frequency_eV": 3.21, "resistivity_times_mean_free_path_along_best_axis_1e-16_ohm_m2": 24.3, "resistivity_times_mean_free_path_along_worst_axis_1e-16_ohm_m2": 178}, "ground_state": {"method": "r²SCAN", "program": "dft", "energy_above_hull_meV_per_atom": 13, "magnetic_order": "none"}, "notes_on_the_results": {"notes": ["The plasma frequency is 3.21 eV along b, 2.67 along a and 1.02 normal to the ab plane, with a root mean square of 2.48. On their own k-mesh, these sums have 0.26 states per eV and atom at the Fermi level.", "The resistivity times λ is 24.3 × 10⁻¹⁶ Ω m² along b, 33.5 along a and 178 normal to the ab plane, with a harmonic mean of 39.2."]}, "run_times": {"this_property": ["r²SCAN single point with band energies, 7 runs (12 atoms, 168 k-points): from 17 s (bands at 80 k-points) to 1.8 min (bands at 1,472 k-points) on 16 vCPUs (AMD EPYC), summing to 5.8 min.", "BoltzTraP2, band interpolation and Boltzmann transport, 4 runs (12 atoms): from 2 s (5 bands, 80 irreducible k-points) to 10 s (7 bands, 1,472 irreducible k-points) on 4 vCPUs (AMD EPYC), summing to 19 s.", "Together these used 94 vCPU-minutes."]}}